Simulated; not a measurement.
{"property": "nucleation of a metal on a surface: a small cluster, flat against heaped", "metal": "Zn", "atoms": 6, "substrate": "α-cristobalite SiO₂(101) with 2.4 OSiMe₃ and 2.4 OH per nm²", "series": ["Zn clusters on α-cristobalite SiO₂(101) with 2.4 OSiMe₃ and 2.4 OH per nm², by the number of atoms", "Clusters of 6 atoms on α-cristobalite SiO₂(101) with 2.4 OSiMe₃ and 2.4 OH per nm², by the metal", "Clusters of 6 Zn atoms, by the substrate"], "slab": "The slab was cut from the bulk crystal, with two sheets of tetrahedra. Its lowest layers are held at the bulk's places, and their cut bonds are capped with H. Its top was annealed with the learned potential PET-MAD-S 1.6, and r²SCAN+rVV10 then chose among several forms. SiMe₃ took the place of H in half of the silanols. Its cell has 160 atoms. The groups are crowded, and this is one of several ways to place them.", "method": "Plane-wave PAW DFT, with a dipole correction, a 2×2 k-mesh and 0.03 eV of Gaussian smearing, from which the energies are extrapolated to none. r²SCAN+rVV10 (cutoff 570 eV) chose the structures. PBEsol (510 eV) and rev-vdW-DF2 (510 eV) relaxed those again wherever they give a value, with no wider search. All are on r²SCAN+rVV10's lattice. HSE06+D3(BJ) (510 eV) gives single points on r²SCAN+rVV10's structures. In the DFT code each final energy had a search for lower electronic states with collinear spins, which doesn't try every magnetic order. There is no spin–orbit, zero-point or thermal term, and no vibrations were calculated. The free atom is in each method's lowest state, which needn't be the real atom's.", "search": "The learned potentials PET-MAD-S v1.6.0 and PET-OMat-S v1.0.0 (with D3) and a third one relaxed 578 random, grown and altered starts, some of them as deep as the lone adatom, and any that split or came within 4.3 Å of its periodic image was dropped. r²SCAN+rVV10 at 450 eV on a 1×1 k-mesh shifted off Γ began to relax 44 of their low structures, and went on with 9, of which 4 had the full settings. A potential also chose some of the relaxations' steps, but every structure here ends on DFT's own forces (at most 0.06 eV/Å, or 0.08 in the other relaxed methods).", "definitions": "A cluster is heaped if an atom sits on top of others, or stands over 1.2 Å above one and clearly further from the slab, so an upright one counts. Any other is called flat, and can be tilted, puckered or even three-dimensional. Either may be a saddle. One under which a bond of the slab has parted counts apart, as reacted. Reactions, alloying and defects weren't searched for. But for their difference, the energies are of the lower of flat and heaped, and a positive binding is a gain.", "known_errors": "This method missed our own marks against measurements. In r²SCAN+rVV10, dimers' binding on metals had a median error of 47% (0.09 eV; always guessing the measured median gives 34%), too strong in 6 of 14, with the right sign in 10 of 11 changes over 0.1 eV. Lone atoms' binding, nearly all on metals, had a median error of 26% (0.53 eV; always guessing the measured median gives 15%), too strong in 21 of 26, with the right sign in 48 of 62 changes over 0.1 eV. Whether the flat cluster of six is the lower gave the observed wetting in 50 of 59 pairs, and wrongly said 'wets' in 9 and 'does not wet' in 0, while guessing that metals alone are wetted gets 50. No nitride, silica or passivated face was among these. A search of twice the effort from another seed, on 25 random pairs of this sort, ended over 0.1 eV lower for 8 of 129 structures and as much higher for 1 (by at most 1.2 eV, or 11% of that one's binding against free atoms). It found 6 forms that the first hadn't, and missed 3. With a denser mesh (and a metal one layer thicker) or a wider sheet, the binding per atom of 12 clusters of four against free atoms moved by at most 0.09 eV (2%). Heaped less flat moved by at most 0.11 eV (10% of its mean size), but for one case whose new search missed the lowest heap, by 2.0 eV.", "doubts": ["Some of these results are doubtful; see the notes after them."], "note": "Its flat form's atoms differ in height by 2.7 Å, so that form isn't a level layer. Its heaped form reaches 2.4 Å deeper than the flat one, into the surface or a hollow of it, and so isn't a mound on top.", "energies_eV": {"heaped less flat, for the whole cluster (positive if flat is lower)": {"r²SCAN+rVV10": -0.58, "PBEsol": -0.38, "rev-vdW-DF2": -0.45, "HSE06+D3(BJ)": -0.56}, "binding per atom, against lone adatoms": {"r²SCAN+rVV10": 0.26, "PBEsol": 0.36, "rev-vdW-DF2": 0.1, "HSE06+D3(BJ)": 0.0}, "binding of the last atom, against a lone adatom": {"r²SCAN+rVV10": 0.33, "PBEsol": 0.39, "rev-vdW-DF2": 0.14}, "energy per atom over the bulk metal": {"r²SCAN+rVV10": 1.2, "PBEsol": 1.16, "rev-vdW-DF2": 0.83}, "binding per atom, against free atoms": {"r²SCAN+rVV10": 0.49, "PBEsol": 0.43, "rev-vdW-DF2": 0.27, "HSE06+D3(BJ)": 0.39}, "binding against two clusters, of 4 and 2 atoms": {"r²SCAN+rVV10": 0.66, "PBEsol": 0.61, "rev-vdW-DF2": 0.37, "HSE06+D3(BJ)": 0.25}, "binding against two clusters, of 3 and 3 atoms": {"r²SCAN+rVV10": 0.96, "PBEsol": 1.04, "rev-vdW-DF2": 0.47}}, "agreement_on_the_sign": {"heaped less flat, for the whole cluster (positive if flat is lower)": "all 4 methods agree", "binding per atom, against lone adatoms": "too close to tell, as a value is within 0.04 eV of zero"}, "structures_in_r²SCAN+rVV10": {"surface_cell_ang": [[12.86, 0.0], [-2.05, 12.69]], "flat": {"shape": "planar", "raised_atoms": 0, "distances_between_neighbours_ang": [2.55, 2.56, 2.57, 2.58, 2.58, 2.58, 2.88, 2.9, 2.92], "each_atom's_nearest_in_the_slab_ang": ["H 3.04, H 3.07, H 3.44", "H 2.51", "H 2.84, H 3.15, H 3.18", "H 2.78", "H 2.77", "H 2.79, H 3.11"], "heights_over_the_clean_slab's_highest_atom_but_H_ang": [2.56, 1.62, 1.64, 2.37, 3.54, 0.83], "largest_move_of_a_slab_atom_but_H_ang": 0.17, "bader_charge_e": 0.1, "atoms'_Hirshfeld_moments_muB": [0.0, 0.0, 0.0, 0.0, 0.0, 0.0], "moment_of_the_cell_muB": 0.0, "highest_filled_and_lowest_empty_level_on_the_mesh_from_the_vacuum_eV": [-4.84, -3.0], "binding_within_the_cluster_lifted_off_and_frozen_eV": 1.73, "binding_of_that_frozen_cluster_to_the_slab_eV": 0.63, "distance_to_its_periodic_image_ang": 8.4, "atoms_from_its_middle_ang": ["Zn 0.39 -1.56 0.47", "Zn 1.19 1.06 -0.47", "Zn 2.72 -0.99 -0.46", "Zn -1.55 0.61 0.28", "Zn -1.99 -1.64 1.44", "Zn -0.76 2.52 -1.26"], "nearest_slab_atoms_ang": ["H 0.26 -0.37 -2.32", "H -2.58 -1.47 -1.26", "H -2.07 1.03 -3.23", "H 2.78 -3.06 -2.39", "H 0.60 -2.10 -2.55", "H -0.13 5.41 -2.20", "H 3.33 3.05 -1.89", "H 1.95 4.00 -2.42"]}, "heaped": {"shape": "three-dimensional", "raised_atoms": 5, "distances_between_neighbours_ang": [2.58, 2.58, 2.58, 2.59, 2.6, 2.6, 2.6, 2.62, 2.9], "each_atom's_nearest_in_the_slab_ang": ["H 3.17, H 3.29, H 3.47, H 3.54", "H 3.12, H 3.14, H 3.20, H 3.29", "O 2.61, H 2.68, H 3.00", "H 3.20", "H 2.90, H 3.01, H 3.07, H 3.19", "H 3.05, H 3.21, H 3.23, H 3.34"], "heights_over_the_clean_slab's_highest_atom_but_H_ang": [2.05, 0.28, -1.52, 2.49, 1.04, 0.7], "largest_move_of_a_slab_atom_but_H_ang": 0.67, "bader_charge_e": 0.17, "atoms'_Hirshfeld_moments_muB": [0.0, 0.0, 0.0, 0.0, 0.0, 0.0], "moment_of_the_cell_muB": 0.0, "highest_filled_and_lowest_empty_level_on_the_mesh_from_the_vacuum_eV": [-4.98, -2.76], "binding_within_the_cluster_lifted_off_and_frozen_eV": 2.13, "binding_of_that_frozen_cluster_to_the_slab_eV": 0.8, "distance_to_its_periodic_image_ang": 8.8, "atoms_from_its_middle_ang": ["Zn -1.80 -0.63 1.21", "Zn -1.89 1.27 -0.56", "Zn 1.55 -0.54 -2.36", "Zn -0.55 1.59 1.65", "Zn 2.38 -1.63 0.20", "Zn 0.32 -0.07 -0.14"], "nearest_slab_atoms_ang": ["O 0.30 0.85 -4.19", "H 3.42 -1.69 -3.89", "H 4.54 -1.41 -1.72", "H 2.49 1.92 -0.93", "H -0.08 -3.26 -0.41", "H 3.90 0.94 -0.52", "H 0.86 -3.52 -1.88", "H 0.55 3.17 -0.91", "H -1.94 -1.62 -1.80", "H -4.33 -0.78 -0.88", "H -1.17 -1.90 -3.35", "H -0.07 1.73 -4.03", "H -2.22 4.24 -1.94", "O 1.09 -1.16 -5.60"]}}, "states_in_HSE06+D3(BJ)": {"flat": {"moment_of_the_cell_muB": 0.0, "highest_filled_and_lowest_empty_level_on_the_mesh_from_the_vacuum_eV": [-4.81, -2.71]}, "heaped": {"moment_of_the_cell_muB": 0.0, "highest_filled_and_lowest_empty_level_on_the_mesh_from_the_vacuum_eV": [-4.95, -2.46]}, "clean slab": {"band_edges_from_the_vacuum_on_a_2x2_mesh_through_Gamma_eV": [-7.51, -0.78]}, "D3's_part_of_heaped_less_flat_which_can_jump_with_coordination_eV": -0.33}, "lone_adatom": {"binding_against_the_free_atom_eV": {"r²SCAN+rVV10": 0.23, "PBEsol": 0.07, "rev-vdW-DF2": 0.17, "HSE06+D3(BJ)": 0.39}, "in_r²SCAN+rVV10": {"each_atom's_nearest_in_the_slab_ang": ["H 2.97, H 3.05, H 3.17, H 3.23, O 3.24, O 3.36"], "heights_over_the_clean_slab's_highest_atom_but_H_ang": [-1.41], "largest_move_of_a_slab_atom_but_H_ang": 0.22, "bader_charge_e": 0.07, "atoms'_Hirshfeld_moments_muB": [0.0], "moment_of_the_cell_muB": 0.0, "highest_filled_and_lowest_empty_level_on_the_mesh_from_the_vacuum_eV": [-5.51, -0.99]}}, "free_atom's_unpaired_electrons": {"r²SCAN+rVV10": 0.0, "PBEsol": 0.0, "rev-vdW-DF2": 0.0, "HSE06+D3(BJ)": 0.0}, "bulk_metal_cohesive_energy_eV": {"r²SCAN+rVV10": 1.69, "PBEsol": 1.58, "rev-vdW-DF2": 1.1}, "clean_slab_in_r²SCAN+rVV10": {"band_edges_from_the_vacuum_on_a_2x2_mesh_through_Gamma_eV": [-6.86, -0.93]}, "other_runs": "Those of the lone adatom, the clean slab and the other references are in this pair's record of two atoms, and each smaller cluster's in its own.", "notes_on_the_results": {"doubts": ["The lone adatom lies 1.4 Å below the slab's highest atom but H, and so in the surface or a hollow of it.", "An atom of the heaped cluster of 5 lies 1.6 Å below the slab's highest atom but H, and so in the surface or a hollow of it.", "Under the heaped cluster, a slab atom over 4.5 Å away moved by 0.7 Å, so its energy may include a change of the surface itself.", "An atom of the heaped cluster lies 1.5 Å below the slab's highest atom but H, and so in the surface or a hollow of it.", "In r²SCAN+rVV10 the lone adatom has sunk into the surface, while 5 of the 6 atoms of the cluster that the energies use lie over 1.5 Å higher. So its bindings against lone adatoms include the cost of bringing those up, and don't say how atoms bind when they meet on top of the surface."]}, "run_times": ["relaxations with a learned potential, and not DFT, 5 runs (166 atoms): 1 to 37 s each on one shared H100.", "search for a cluster's structures on the learned potential PET-MAD-S v1.6.0 (166 atoms): 1,140 s on 8 vCPUs (AMD EPYC).", "search for a cluster's structures on the learned potential PET-OMat-S v1.0.0 (166 atoms): 1,560 s on 8 vCPUs (AMD EPYC).", "r²SCAN+rVV10 points of a first look at a cluster, in the DFT code, 15 runs (166 atoms): 12 to 14 s each on one H100.", "r²SCAN+rVV10 points of a first look at a cluster (first steps chosen on PET-MAD-S v1.6.0, corrected to them), in the DFT code, 11 runs (166 atoms): 21 to 36 s each on one H100.", "r²SCAN+rVV10 points of a first look at a cluster (first steps chosen on PET-OMat-S v1.0.0, corrected to them), in the DFT code, 18 runs (166 atoms): 19 to 37 s each on one H100.", "r²SCAN+rVV10 points that relax a cluster (first steps chosen on PET-OMat-S v1.0.0, corrected to them), in the DFT code, 2 runs (166 atoms): 41 to 42 s each on one H100.", "r²SCAN+rVV10 points that relax a cluster, in the DFT code, 7 runs (166 atoms): 13 to 38 s each on one H100.", "r²SCAN+rVV10 points that relax a cluster, with the search for lower states, in the DFT code, 4 runs (166 atoms): 24 to 26 s each on one H100.", "search for a cluster's structures at the lone adatom's depth, on the learned potential PET-MAD-S v1.6.0, 2 runs (166 atoms): 468 to 610 s each on 16 vCPUs (AMD EPYC, Intel Xeon).", "search for a cluster's structures at the lone adatom's depth, on the learned potential PET-OMat-S v1.0.0, 2 runs (166 atoms): 521 to 835 s each on 16 vCPUs (AMD EPYC, Intel Xeon).", "PBEsol points that relax a cluster, with the search for lower states, in the DFT code, 2 runs (166 atoms): 22 to 28 s each on one H100.", "rev-vdW-DF2 points that relax a cluster, with the search for lower states, in the DFT code, 2 runs (166 atoms): 26 to 28 s each on one H100.", "HSE06+D3(BJ) single point of a cluster on its slab, with the search for lower states, in the DFT code, 2 runs (166 atoms): 57 to 58 s each on one H100.", "r²SCAN+rVV10 single points of a cluster lifted off its slab, with the search for lower states, in the DFT code, 2 runs (6 atoms): 10 s each on one H100."]}